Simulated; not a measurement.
{"series": "Single impacts of Ar at 50 eV on Si(100)-(2×1), with one F on each dimer atom, aimed at point 2 of an evenly scattered sequence", "what_changes": "the angle from the normal", "about": "These values are gathered from the members' own records, and the series may have further members that aren't given here. A pair of members is compared in the methods that have both. The methods disagree on it if two put it in opposite orders, each by more than any stated margin, and it's otherwise too close to tell if one is within that margin. Signs are counted likewise. A percentage is null where the mean size is within the margin. Agreement between methods doesn't show that they're right.", "quantities": [{"quantity": "the share of its energy that the projectile takes away, in %", "methods_and_checks": ["Each value is from one trajectory of a neutral atom into a slab at rest, by Born–Oppenheimer dynamics in VASP in the functional that is named. It hasn't been checked against measurements. The periodic cells are small, which can change what leaves and the damage. Such cells were tested against much larger ones with Ar, on a learned potential. Where either cell lost an atom off its top, both lost as many in about 70%. The counts of broken bonds differed by 28% of their mean. Bonds are judged by distance."], "members": [{"member": "0°", "note": "In r²SCAN: The Ar is reflected, and keeps 3.10 eV (6.2% of its energy). Nothing else leaves within 546 fs. Once relaxed, atoms of the slab that have moved by over 1 Å: 5 Si and 2 F (the deepest began 1.2 Å beneath the host's top). The furthest move is 7.00 Å. Bonds between its remaining atoms that are broken: 7 Si–Si and 2 Si–F. New ones: 10 Si–Si and 3 Si–F (1.61 to 2.64 Å). Its own record lists a doubt.", "r²SCAN": 6.2}, {"member": "30°", "note": "In r²SCAN: The Ar is reflected, and keeps 2.06 eV (4.1% of its energy). Nothing else leaves within 580 fs. Once relaxed, atoms of the slab that have moved by over 1 Å: 4 Si and 4 F (the deepest began 1.2 Å beneath the host's top), of which 2 took a like atom's place (1 with no change of bonds, as when a group turns). The furthest move is 4.38 Å. Bonds between its remaining atoms that are broken: 7 Si–Si and 2 Si–F. New ones: 6 Si–Si and 2 Si–F (1.60 to 2.64 Å). Its own record lists a doubt.", "r²SCAN": 4.1}, {"member": "55°", "note": "In r²SCAN: The Ar is reflected, and keeps 2.04 eV (4.1% of its energy). Knocked off the top: F and F. Once relaxed, the slab's remaining atoms are within 0.2 Å of their places, and no bond between them is broken or new.", "r²SCAN": 4.1}, {"member": "75°", "note": "In r²SCAN: The Ar is reflected, and keeps 42.52 eV (85.0% of its energy). Nothing else leaves within 547 fs. Once relaxed, atoms of the slab that have moved by over 1 Å: 1 Si and 1 F (the deepest began 1.2 Å beneath the host's top). The furthest move is 2.86 Å. Bonds between its remaining atoms that are broken: 1 Si–Si and 1 Si–F. New ones: 1 Si–Si and 1 Si–F (1.63 to 2.47 Å).", "r²SCAN": 85.0}]}, {"quantity": "the projectile's greatest depth beneath the host's highest atom, in Å", "methods_and_checks": ["Each value is from one trajectory of a neutral atom into a slab at rest, by Born–Oppenheimer dynamics in VASP in the functional that is named. It hasn't been checked against measurements."], "members": [{"member": "0°", "note": "Its own record lists a doubt.", "r²SCAN": 1.83}, {"member": "30°", "note": "Its own record lists a doubt.", "r²SCAN": 0.9}, {"member": "55°", "r²SCAN": -1.81}, {"member": "75°", "r²SCAN": -3.02}]}, {"quantity": "the greatest kinetic energy of any of the slab's atoms, in eV", "methods_and_checks": ["Each value is from one trajectory of a neutral atom into a slab at rest, by Born–Oppenheimer dynamics in VASP in the functional that is named. It hasn't been checked against measurements."], "members": [{"member": "0°", "note": "Its own record lists a doubt.", "r²SCAN": 12.17}, {"member": "30°", "note": "Its own record lists a doubt.", "r²SCAN": 12.0}, {"member": "55°", "r²SCAN": 37.92}, {"member": "75°", "r²SCAN": 3.51}]}, {"quantity": "the potential energy at the step with the greatest force on the projectile, in eV", "methods_and_checks": ["Single points in VASP on structures from one r²SCAN trajectory for each member, counted from the slab at rest and the projectile far away. All the methods share those structures, and what an impact leaves is partly chance, so their agreement doesn't make a jump between members a trend. No such energy has been checked against a measurement."], "members": [{"member": "0°", "note": "Its own record lists a doubt.", "r²SCAN": 19.64, "r²SCAN+rVV10": 19.45, "PBEsol": 18.3, "RPBE": 19.91}, {"member": "30°", "note": "Its own record lists a doubt.", "r²SCAN": 15.76, "r²SCAN+rVV10": 15.59, "PBEsol": 14.89, "RPBE": 16.1, "HSE06": 15.9}, {"member": "55°", "r²SCAN": 17.94, "r²SCAN+rVV10": 17.8, "PBEsol": 17.03, "RPBE": 18.15}, {"member": "75°", "r²SCAN": 5.99, "r²SCAN+rVV10": 5.91, "PBEsol": 5.61, "RPBE": 6.19}], "agreement": {"margin": 0.2, "all methods": {"on_each_member's_sign": {"agree": 4, "disagree": 0}, "on_each_pair's_order": {"agree": 6, "disagree": 0}}, "r²SCAN+rVV10 against r²SCAN": {"on_each_member's_sign": {"agree": 4, "disagree": 0}, "on_each_pair's_order": {"agree": 6, "disagree": 0}, "mean_difference": -0.145, "mean_absolute_difference_as_percent_of_the_mean_size": 1.0, "mean_absolute_difference_in_changes_between_members_as_percent_of_their_mean_size": 0.8}, "PBEsol against r²SCAN": {"on_each_member's_sign": {"agree": 4, "disagree": 0}, "on_each_pair's_order": {"agree": 6, "disagree": 0}, "mean_difference": -0.875, "mean_absolute_difference_as_percent_of_the_mean_size": 5.9, "mean_absolute_difference_in_changes_between_members_as_percent_of_their_mean_size": 6.8}, "RPBE against r²SCAN": {"on_each_member's_sign": {"agree": 4, "disagree": 0}, "on_each_pair's_order": {"agree": 6, "disagree": 0}, "mean_difference": 0.255, "mean_absolute_difference_as_percent_of_the_mean_size": 1.7, "mean_absolute_difference_in_changes_between_members_as_percent_of_their_mean_size": 1.1}}}, {"quantity": "the lasting energy of the relaxed slab and of all that left it, in eV", "methods_and_checks": ["Single points in VASP on structures from one r²SCAN trajectory for each member, counted from the slab at rest and the projectile far away. All the methods share those structures, and what an impact leaves is partly chance, so their agreement doesn't make a jump between members a trend. No such energy has been checked against a measurement. The periodic cells are small, which can change what leaves and the damage. Such cells were tested against much larger ones with Ar, on a learned potential. Where either cell lost an atom off its top, both lost as many in about 70%. The counts of broken bonds differed by 28% of their mean. Bonds are judged by distance."], "members": [{"member": "0°", "note": "One k-point couples the damage to its periodic images, so each method's value includes +0.77 eV, by which a shifted 2×2 mesh changes r²SCAN's on the same structures. Its own record lists a doubt.", "r²SCAN": 10.26, "r²SCAN+rVV10": 10.13, "PBEsol": 8.66, "RPBE": 9.53}, {"member": "30°", "note": "One k-point couples the damage to its periodic images, so each method's value includes +0.51 eV, by which a shifted 2×2 mesh changes r²SCAN's on the same structures. Its own record lists a doubt.", "r²SCAN": 7.84, "r²SCAN+rVV10": 7.76, "PBEsol": 7.14, "RPBE": 7.34}, {"member": "55°", "note": "One k-point couples the damage to its periodic images, so each method's value includes +0.04 eV, by which a shifted 2×2 mesh changes r²SCAN's on the same structures.", "r²SCAN": 11.4, "r²SCAN+rVV10": 11.48, "PBEsol": 12.11, "RPBE": 10.99}, {"member": "75°", "note": "One k-point couples the damage to its periodic images, so each method's value includes +0.14 eV, by which a shifted 2×2 mesh changes r²SCAN's on the same structures.", "r²SCAN": 1.24, "r²SCAN+rVV10": 1.2, "PBEsol": 1.04, "RPBE": 1.25}], "agreement": {"margin": 0.3, "all methods": {"on_each_member's_sign": {"agree": 4, "disagree": 0}, "on_each_pair's_order": {"agree": 6, "disagree": 0}}, "r²SCAN+rVV10 against r²SCAN": {"on_each_member's_sign": {"agree": 4, "disagree": 0}, "on_each_pair's_order": {"agree": 6, "disagree": 0}, "mean_difference": -0.0425, "mean_absolute_difference_as_percent_of_the_mean_size": 1.1, "mean_absolute_difference_in_changes_between_members_as_percent_of_their_mean_size": 2.0}, "PBEsol against r²SCAN": {"on_each_member's_sign": {"agree": 4, "disagree": 0}, "on_each_pair's_order": {"agree": 6, "disagree": 0}, "mean_difference": -0.448, "mean_absolute_difference_as_percent_of_the_mean_size": 10.4, "mean_absolute_difference_in_changes_between_members_as_percent_of_their_mean_size": 22.6}, "RPBE against r²SCAN": {"on_each_member's_sign": {"agree": 4, "disagree": 0}, "on_each_pair's_order": {"agree": 6, "disagree": 0}, "mean_difference": -0.408, "mean_absolute_difference_as_percent_of_the_mean_size": 5.4, "mean_absolute_difference_in_changes_between_members_as_percent_of_their_mean_size": 7.0}}}]}